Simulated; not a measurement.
{"material": "Pbam PbZrO₃(001) on Pnma Sb₂S₃(100)", "family": "junctions of semiconductors and insulators", "design": {"substrate": "Sb2S3", "film": "PbZrO3", "fit": 1}, "method": "One abrupt interface between two stoichiometric slabs in vacuum, at 0 K, with the film strained to the substrate. Indices are on the axes of each space group's standard setting. Each crystal was relaxed beforehand in r²SCAN+rVV10 in VASP. The learned potential PET-MAD ranked its faces and endings, and with D3 chose the arrangement, and but for magnetic metals and some other magnets set the film's thinning and inner displacements and each slab's far face, which DFT holds as they are. r²SCAN+rVV10 in our DFT code (PAW, 480 eV, dipole correction) relaxed up to 6 Å on each side of the interface, and the same atoms of each slab alone, for up to three pairs of endings. The values are those of the pair with the highest work of separation less the cost of its two cuts, which is the potential's less what the bare slabs gain in DFT. Band edges are those of the unstrained bulk crystals in HSE06, plus any spin–orbit shift from r²SCAN in VASP, lined up by the atoms' potentials in each slab's middle, and followed to the interface along any field there.", "check_against_measurements": {"summary": "The valence offsets were compared with published measurements on 103 pairs, whatever face was measured, and the conduction offsets on 40, many of them derived from measured gaps. They were 0.91 and 0.93 eV off (root mean square). Half of the valence offsets were within 0.38 eV, but 19 missed by over 1 eV, and the worst by 3.9 eV. Sorted afterwards, those with a face that is said to be made neutral by a partly filled plane, or with a warning of a field, did no better than predicting no change, and those with a gap of over 6 eV were about 1.2 eV off. The work and the dipole are unchecked. About a fifth of the library was added after this comparison: most of its magnets, ordered alloys and semimetals, every crystal of over 24 atoms, and those with Pr, Nd or a noble gas.", "properties": {"valence offset": {"bar": "missed, with a mean error in a change of 0.92 eV, against a bar of 0.35 and 1.76 for predicting no change", "least_change_taken_as_resolved": "0.95 eV"}, "conduction offset": {"bar": "missed, with a mean error in a change of 0.70 eV, against a bar of 0.35 and 1.42 for predicting no change", "least_change_taken_as_resolved": "0.95 eV"}}}, "warnings": ["Only those faces of PbZrO₃ that have small cells were tried, so it may have one of lower energy.", "Nothing tests how far the two crystals would react in time, or whether this interface could be grown. Other faces, endings or oxygen contents can give very different values."], "substrate": {"formula": "Sb2S3", "space_group": "Pnma", "lattice_lengths_A": [11.443, 3.839, 11.22], "face": "(100)", "cells_in_the_ending": 1, "outer_planes_before_relaxing": "S, SbS at 0.8 Å, SbS at 1.9 Å, SbS at 2.8 Å", "on_the_relaxed_bare_face": "each element's outermost atom lies at a depth of 0.0 Å for S and 0.7 Å for Sb", "hse06_gap_eV": 1.78, "r2scan_rvv10_gap_without_spin_orbit_coupling_eV": 1.47, "spin_orbit_coupling_included": true, "bare_ionisation_energy_eV": 5.78, "bare_electron_affinity_eV": 4.0}, "film": {"formula": "PbZrO3", "space_group": "Pbam", "lattice_lengths_A": [5.88, 11.804, 8.193], "face": "(001)", "cells_in_the_ending": 1, "outer_planes_before_relaxing": "O₄, Zr₄O₄ at 0.5 Å, Pb₄O₄ at 2.4 Å", "on_the_relaxed_bare_face": "each element's outermost atom lies at a depth of 0.0 Å for O, 0.7 Å for Zr and 2.6 Å for Pb", "note": "The lattice lengths are the unstrained crystal's, and the bare levels the strained film's.", "hse06_gap_eV": 3.53, "r2scan_rvv10_gap_without_spin_orbit_coupling_eV": 3.12, "spin_orbit_coupling_included": true, "bare_ionisation_energy_eV": 6.08, "bare_electron_affinity_eV": 2.54}, "fit": "2 cells of PbZrO₃(001) on 3 of Sb₂S₃(100), with [100] along [001], in 129.2 Å² and 360 atoms; the film is strained by −2.4% and −4.6% in the plane and +2.9% along its normal", "values": {"valence_offset_eV": -0.56, "conduction_offset_eV": 1.19, "work_of_separation_J_per_m2": 0.43, "shortest_distance_across_A": 2.08, "interface_dipole_eV": -0.27, "alignment": "straddling (type I), with the lower conduction edge in Sb₂S₃ and the higher valence edge in Sb₂S₃"}, "standard_errors": {}, "definitions": {"valence_offset_eV": "The film's valence edge less the substrate's.", "conduction_offset_eV": "The film's conduction edge less the substrate's.", "work_of_separation_J_per_m2": "The energy to part the interface into two relaxed slabs, with the film still strained.", "shortest_distance_across_A": "The shortest distance between an atom of the substrate and one of the film.", "interface_dipole_eV": "How far joining raises the film's levels against the substrate's, from where a common vacuum level puts them."}, "search": ["the learned potential PET-MAD, with D3's dispersion, relaxed 40 placings of 3 pairs of endings, and has a work of separation of 0.47 J/m² for this one", "Sb₂S₃ ends, before relaxing and in one cell of its face, in S, SbS at 0.8 Å, SbS at 1.9 Å, SbS at 2.8 Å", "PbZrO₃ ends, before relaxing and in one cell of its face, in O₄, Zr₄O₄ at 0.5 Å, Pb₄O₄ at 2.4 Å"], "other_endings": ["in the same DFT with PbZrO₃ ending in Zr₄O₄, O₄ at 0.5 Å, Pb₄O₄ at 2.3 Å, which ranks 0.03 J/m² behind: valence offset −0.61 eV, conduction offset +1.14 eV, dipole −0.20 eV and work of separation 0.42 J/m², with a bare ionisation energy of 6.19 eV for PbZrO₃ and O–Sb nearest across (its joined cell's furthest atom, of O, moved 0.69 Å)", "in the same DFT with PbZrO₃ ending in Pb₄O₄, Zr₄O₄ at 1.9 Å, O₄ at 2.3 Å, which ranks 0.18 J/m² behind: valence offset +0.41 eV, conduction offset +2.16 eV, dipole −0.23 eV and work of separation 0.27 J/m², with a bare ionisation energy of 5.14 eV for PbZrO₃ and Pb–S nearest across (its joined cell's furthest atom, of O, moved 0.30 Å)"], "bonding": "shortest distance across 2.08 Å (O–Sb, the film's atom first); contacts within 1.17 times their covalent radii and 0.7 Å of both atoms' shortest: O–Sb 0.8 per nm² at 2.08 Å, Zr–S 2.3 per nm² at 2.73–3.07 Å, Zr–Sb 0.8 per nm² at 3.46 Å", "structure": {"cell_A": [[0.0, 11.22, 0.0], [-11.517, 0.0, 0.0], [0.0, 0.0, 61.44]], "symbols": "S Sb S S Sb Sb S S Sb S S Sb S S Sb Sb S S Sb S S Sb S S Sb Sb S S Sb S S Sb S S Sb Sb S S Sb S S Sb S S Sb Sb S S Sb S S Sb S S Sb Sb S S Sb S S Sb S S Sb Sb S S Sb S S Sb S S Sb Sb S S Sb S S Sb S S Sb Sb S S Sb S S Sb S S Sb Sb S S Sb S S Sb S S Sb Sb S S Sb S S Sb S S Sb Sb S S Sb S Pb Pb Pb Pb O O O O O O O O Zr Zr Zr Zr O O O O Pb Pb Pb Pb O O O O O O O O Zr Zr Zr Zr O O O O Pb Pb Pb Pb O O O O O O O O Zr Zr Zr Zr O O O O Pb Pb Pb Pb O O O O O O O O Zr Zr Zr Zr O O O O Pb Pb Pb Pb O O O O O O O O Zr Zr Zr Zr O O O O Pb Pb Pb Pb O O O O O O O O Zr Zr Zr Zr O O O O Pb Pb Pb Pb O O O O O O O O Zr Zr Zr Zr O O O O Pb Pb Pb Pb O O O O O O O O Zr Zr Zr Zr O O O O Pb Pb Pb Pb O O O O O O O O Zr Zr Zr Zr O O O O Pb Pb Pb Pb O O O O O O O O Zr Zr Zr Zr O O O O Pb Pb Pb Pb O O O O O O O O Zr Zr Zr Zr O O O O Pb Pb Pb Pb O O O O O O O O Zr Zr Zr Zr O O O O", "substrate_atoms": 120, "positions_from_the_learned_potential_A": [[-6.73, 2.08, 6.84], [-4.81, 0.43, 7.53], [-4.81, 4.95, 7.58], [-6.72, 9.77, 8.66], [-6.73, 3.83, 8.77], [-4.8, 7.6, 9.52], [-4.8, 1.31, 9.8], [-6.72, 6.25, 10.56], [-6.73, 10.8, 10.9], [-4.8, 9.02, 11.57], [-6.72, 3.47, 12.57], [-4.8, 5.22, 13.23], [-4.8, 0.68, 13.5], [-6.72, 6.98, 14.35], [-6.72, 1.95, 14.59], [-4.8, 9.27, 15.25], [-4.8, 4.24, 15.49], [-6.72, 10.54, 16.34], [-6.72, 6.0, 16.61], [-4.8, 7.75, 17.27], [-6.72, 2.14, 18.3], [-4.8, 0.39, 18.95], [-4.8, 4.93, 19.22], [-6.72, 9.85, 20.07], [-6.72, 3.66, 20.31], [-4.8, 7.56, 20.97], [-4.8, 1.37, 21.21], [-6.72, 6.29, 22.06], [-6.72, 10.83, 22.33], [-4.8, 9.08, 22.99], [-6.61, 3.47, 24.03], [-4.84, 5.34, 24.73], [-4.77, 0.63, 25.09], [-6.77, 6.91, 25.72], [-6.77, 2.08, 26.08], [-4.86, 9.57, 26.69], [-4.74, 4.22, 26.97], [-6.82, 10.56, 27.84], [-6.84, 6.1, 28.35], [-4.92, 7.67, 28.63], [-2.89, 2.08, 6.84], [-0.97, 0.43, 7.53], [-0.97, 4.95, 7.58], [-2.88, 9.77, 8.66], [-2.89, 3.83, 8.77], [-0.96, 7.6, 9.52], [-0.96, 1.31, 9.8], [-2.88, 6.25, 10.56], [-2.89, 10.8, 10.9], [-0.97, 9.02, 11.57], [-2.88, 3.47, 12.57], [-0.96, 5.22, 13.23], [-0.96, 0.68, 13.5], [-2.88, 6.98, 14.35], [-2.88, 1.95, 14.59], [-0.96, 9.27, 15.25], [-0.96, 4.24, 15.49], [-2.88, 10.54, 16.34], [-2.88, 6.0, 16.61], [-0.96, 7.75, 17.27], [-2.88, 2.14, 18.3], [-0.96, 0.39, 18.95], [-0.96, 4.93, 19.22], [-2.88, 9.85, 20.07], [-2.88, 3.66, 20.31], [-0.96, 7.56, 20.97], [-0.96, 1.37, 21.21], [-2.88, 6.29, 22.06], [-2.88, 10.83, 22.33], [-0.96, 9.08, 22.99], [-2.89, 3.4, 24.03], [-0.98, 5.15, 24.58], [-1.04, 0.59, 25.1], [-2.9, 6.99, 25.84], [-2.92, 2.07, 26.1], [-0.96, 9.67, 26.72], [-1.0, 4.25, 26.93], [-2.96, 10.57, 28.12], [-2.88, 5.85, 27.96], [-0.84, 7.63, 28.55], [-10.57, 2.08, 6.84], [-8.65, 0.43, 7.53], [-8.65, 4.95, 7.58], [-10.56, 9.77, 8.66], [-10.56, 3.83, 8.77], [-8.64, 7.6, 9.52], [-8.64, 1.31, 9.8], [-10.56, 6.25, 10.56], [-10.57, 10.8, 10.9], [-8.64, 9.02, 11.57], [-10.56, 3.47, 12.57], [-8.64, 5.22, 13.23], [-8.64, 0.68, 13.5], [-10.56, 6.98, 14.35], [-10.56, 1.95, 14.59], [-8.64, 9.27, 15.25], [-8.64, 4.24, 15.49], [-10.56, 10.54, 16.34], [-10.56, 6.0, 16.61], [-8.64, 7.75, 17.27], [-10.56, 2.14, 18.3], [-8.64, 0.39, 18.95], [-8.64, 4.93, 19.22], [-10.56, 9.85, 20.07], [-10.56, 3.66, 20.31], [-8.64, 7.56, 20.97], [-8.64, 1.37, 21.21], [-10.56, 6.29, 22.06], [-10.56, 10.83, 22.33], [-8.64, 9.08, 22.99], [-10.7, 3.41, 23.95], [-8.56, 5.32, 24.65], [-8.63, 0.78, 24.95], [-10.53, 6.91, 25.67], [-10.5, 2.09, 26.02], [-8.66, 9.4, 26.55], [-8.69, 4.06, 26.79], [-10.48, 10.63, 27.87], [-10.54, 6.01, 27.94], [-8.72, 7.83, 28.53], [-5.75, 0.0, 54.6], [-8.93, 7.59, 54.26], [-3.04, 8.42, 54.6], [-11.37, 10.4, 54.26], [-9.18, 10.86, 54.24], [-5.1, 7.71, 54.08], [-11.12, 8.05, 54.24], [-3.68, 10.52, 54.08], [-6.89, 0.47, 52.65], [-1.9, 8.88, 52.65], [-1.22, 0.5, 52.37], [-7.56, 8.92, 52.38], [-0.13, 7.82, 52.22], [-2.97, 10.66, 52.11], [-5.81, 7.85, 52.11], [-8.66, 10.62, 52.22], [-9.74, 6.9, 52.11], [-4.32, 0.83, 51.56], [-4.47, 9.25, 51.56], [-10.56, 9.71, 52.11], [-5.82, 10.78, 50.06], [-8.75, 7.78, 50.08], [-2.96, 7.98, 50.05], [-0.05, 10.59, 50.07], [-8.47, 10.93, 50.12], [-6.31, 7.6, 50.03], [-0.31, 8.13, 50.13], [-2.48, 10.39, 50.04], [-4.59, 0.61, 48.25], [-9.94, 6.73, 48.24], [-10.36, 9.54, 48.22], [-4.2, 9.02, 48.24], [-2.96, 10.68, 47.95], [-0.06, 7.87, 47.95], [-8.72, 10.67, 47.96], [-5.83, 7.88, 47.95], [-1.5, 0.85, 47.82], [-7.28, 9.27, 47.79], [-7.27, 0.85, 47.49], [-1.52, 9.27, 47.5], [-5.86, 10.86, 45.85], [-8.68, 7.68, 45.86], [-2.9, 8.04, 45.85], [-0.12, 10.5, 45.86], [-9.1, 10.78, 45.86], [-5.44, 7.77, 45.86], [-11.23, 7.93, 45.86], [-3.32, 10.61, 45.86], [-7.27, 0.86, 44.22], [-1.51, 9.27, 44.21], [-1.52, 0.86, 43.89], [-7.27, 9.28, 43.92], [-0.06, 7.87, 43.76], [-2.96, 10.68, 43.76], [-5.83, 7.88, 43.76], [-8.72, 10.67, 43.76], [-9.95, 6.72, 43.47], [-4.6, 0.6, 43.47], [-4.19, 9.01, 43.48], [-10.36, 9.53, 43.48], [-5.81, 10.81, 41.64], [-8.73, 7.73, 41.64], [-2.93, 8.0, 41.64], [-0.09, 10.55, 41.64], [-8.35, 10.95, 41.64], [-6.21, 7.59, 41.64], [-0.43, 8.16, 41.64], [-2.59, 10.38, 41.64], [-4.59, 0.61, 39.82], [-9.94, 6.73, 39.81], [-10.36, 9.54, 39.79], [-4.2, 9.02, 39.8], [-2.96, 10.68, 39.52], [-0.06, 7.87, 39.52], [-8.72, 10.67, 39.53], [-5.83, 7.88, 39.52], [-1.5, 0.85, 39.39], [-7.28, 9.27, 39.36], [-7.27, 0.85, 39.06], [-1.52, 9.27, 39.07], [-5.86, 10.86, 37.42], [-8.68, 7.68, 37.43], [-2.9, 8.04, 37.42], [-0.12, 10.5, 37.43], [-9.1, 10.78, 37.43], [-5.44, 7.77, 37.42], [-11.23, 7.93, 37.42], [-3.32, 10.61, 37.42], [-7.27, 0.86, 35.79], [-1.51, 9.27, 35.78], [-1.57, 0.91, 35.48], [-7.3, 9.26, 35.42], [-0.04, 7.9, 35.3], [-2.96, 10.64, 35.29], [-5.83, 7.87, 35.32], [-8.73, 10.68, 35.32], [-9.93, 6.73, 35.1], [-4.57, 0.66, 35.0], [-4.27, 9.08, 35.01], [-10.37, 9.57, 35.11], [-5.68, 10.7, 33.11], [-8.77, 7.94, 33.13], [-2.85, 7.91, 32.89], [-0.09, 10.59, 32.93], [-8.42, 10.96, 33.19], [-6.24, 7.52, 33.22], [-0.18, 8.02, 33.21], [-2.7, 10.67, 33.18], [-4.45, 0.78, 31.43], [-9.92, 6.68, 31.28], [-10.29, 9.49, 31.29], [-4.4, 9.22, 31.48], [-2.92, 10.71, 31.08], [-0.04, 7.87, 31.1], [-8.62, 10.75, 31.17], [-5.84, 7.84, 31.21], [-1.39, 0.76, 30.96], [-7.38, 9.13, 31.27], [-7.17, 0.75, 30.63], [-1.63, 9.16, 31.2], [-5.75, 5.61, 54.6], [-8.93, 1.98, 54.26], [-3.04, 2.81, 54.6], [-11.37, 4.79, 54.26], [-9.18, 5.25, 54.24], [-5.1, 2.1, 54.08], [-11.12, 2.44, 54.24], [-3.68, 4.91, 54.08], [-6.89, 6.08, 52.65], [-1.9, 3.27, 52.65], [-1.22, 6.11, 52.37], [-7.56, 3.31, 52.38], [-0.13, 2.21, 52.22], [-2.97, 5.05, 52.11], [-5.81, 2.24, 52.11], [-8.66, 5.01, 52.22], [-9.74, 1.29, 52.11], [-4.32, 6.44, 51.56], [-4.47, 3.64, 51.56], [-10.56, 4.1, 52.11], [-5.82, 5.17, 50.06], [-8.75, 2.17, 50.08], [-2.96, 2.37, 50.05], [-0.05, 4.98, 50.07], [-8.47, 5.32, 50.12], [-6.31, 1.99, 50.03], [-0.31, 2.52, 50.13], [-2.48, 4.78, 50.04], [-4.59, 6.22, 48.25], [-9.94, 1.12, 48.24], [-10.36, 3.93, 48.22], [-4.2, 3.41, 48.24], [-2.96, 5.07, 47.95], [-0.06, 2.26, 47.95], [-8.72, 5.06, 47.96], [-5.83, 2.27, 47.95], [-1.5, 6.46, 47.82], [-7.28, 3.66, 47.79], [-7.27, 6.46, 47.49], [-1.52, 3.66, 47.5], [-5.86, 5.25, 45.85], [-8.68, 2.07, 45.86], [-2.9, 2.43, 45.85], [-0.12, 4.89, 45.86], [-9.1, 5.17, 45.86], [-5.44, 2.16, 45.86], [-11.23, 2.32, 45.86], [-3.32, 5.0, 45.86], [-7.27, 6.47, 44.22], [-1.51, 3.66, 44.21], [-1.52, 6.47, 43.89], [-7.27, 3.67, 43.92], [-0.06, 2.26, 43.76], [-2.96, 5.07, 43.76], [-5.83, 2.27, 43.76], [-8.72, 5.06, 43.76], [-9.95, 1.11, 43.47], [-4.6, 6.21, 43.47], [-4.19, 3.4, 43.48], [-10.36, 3.92, 43.48], [-5.81, 5.2, 41.64], [-8.73, 2.12, 41.64], [-2.93, 2.39, 41.64], [-0.09, 4.94, 41.64], [-8.35, 5.34, 41.64], [-6.21, 1.98, 41.64], [-0.43, 2.55, 41.64], [-2.59, 4.77, 41.64], [-4.59, 6.22, 39.82], [-9.94, 1.12, 39.81], [-10.36, 3.93, 39.79], [-4.2, 3.41, 39.8], [-2.96, 5.07, 39.52], [-0.06, 2.26, 39.52], [-8.72, 5.06, 39.53], [-5.83, 2.27, 39.52], [-1.5, 6.46, 39.39], [-7.28, 3.66, 39.36], [-7.27, 6.46, 39.06], [-1.52, 3.66, 39.07], [-5.86, 5.25, 37.42], [-8.68, 2.07, 37.43], [-2.9, 2.43, 37.42], [-0.12, 4.89, 37.43], [-9.1, 5.17, 37.43], [-5.44, 2.16, 37.42], [-11.23, 2.32, 37.42], [-3.32, 5.0, 37.42], [-7.27, 6.47, 35.79], [-1.51, 3.66, 35.78], [-1.47, 6.45, 35.42], [-7.27, 3.68, 35.56], [-0.08, 2.26, 35.33], [-2.94, 5.07, 35.34], [-5.85, 2.27, 35.34], [-8.72, 5.07, 35.35], [-9.95, 1.14, 35.03], [-4.58, 6.21, 35.03], [-4.2, 3.41, 35.06], [-10.34, 3.9, 35.05], [-5.67, 5.16, 33.21], [-8.85, 2.18, 33.18], [-3.06, 2.17, 33.27], [-0.06, 5.15, 33.19], [-8.31, 5.28, 33.23], [-6.23, 2.11, 33.22], [-0.48, 2.5, 33.2], [-2.59, 4.7, 33.23], [-4.33, 6.38, 31.56], [-10.04, 1.09, 31.37], [-10.28, 3.9, 31.37], [-4.4, 3.56, 31.18], [-2.86, 4.9, 31.24], [-0.16, 2.36, 31.23], [-8.63, 5.05, 31.3], [-5.96, 2.25, 31.24], [-1.41, 6.37, 31.35], [-7.39, 3.58, 30.8], [-7.1, 6.31, 30.49], [-1.52, 3.63, 30.47]], "relaxed_positions_A": [[-6.73, 2.08, 6.84], [-4.81, 0.43, 7.53], [-4.81, 4.95, 7.58], [-6.72, 9.77, 8.66], [-6.73, 3.83, 8.77], [-4.8, 7.6, 9.52], [-4.8, 1.31, 9.8], [-6.72, 6.25, 10.56], [-6.73, 10.8, 10.9], [-4.8, 9.02, 11.57], [-6.72, 3.47, 12.57], [-4.8, 5.22, 13.23], [-4.8, 0.68, 13.5], [-6.72, 6.98, 14.35], [-6.72, 1.95, 14.59], [-4.8, 9.27, 15.25], [-4.8, 4.24, 15.49], [-6.72, 10.54, 16.34], [-6.72, 6.0, 16.61], [-4.8, 7.75, 17.27], [-6.72, 2.14, 18.3], [-4.8, 0.39, 18.95], [-4.8, 4.93, 19.22], [-6.72, 9.85, 20.07], [-6.72, 3.66, 20.31], [-4.8, 7.56, 20.97], [-4.8, 1.37, 21.21], [-6.72, 6.29, 22.06], [-6.72, 10.83, 22.33], [-4.8, 9.08, 22.99], [-6.6, 3.47, 24.01], [-4.86, 5.35, 24.72], [-4.77, 0.62, 25.05], [-6.76, 6.9, 25.72], [-6.74, 2.05, 26.04], [-4.84, 9.49, 26.73], [-4.72, 4.22, 26.94], [-6.79, 10.57, 27.84], [-6.83, 6.11, 28.43], [-4.9, 7.69, 28.66], [-2.89, 2.08, 6.84], [-0.97, 0.43, 7.53], [-0.97, 4.95, 7.58], [-2.88, 9.77, 8.66], [-2.89, 3.83, 8.77], [-0.96, 7.6, 9.52], [-0.96, 1.31, 9.8], [-2.88, 6.25, 10.56], [-2.89, 10.8, 10.9], [-0.97, 9.02, 11.57], [-2.88, 3.47, 12.57], [-0.96, 5.22, 13.23], [-0.96, 0.68, 13.5], [-2.88, 6.98, 14.35], [-2.88, 1.95, 14.59], [-0.96, 9.27, 15.25], [-0.96, 4.24, 15.49], [-2.88, 10.54, 16.34], [-2.88, 6.0, 16.61], [-0.96, 7.75, 17.27], [-2.88, 2.14, 18.3], [-0.96, 0.39, 18.95], [-0.96, 4.93, 19.22], [-2.88, 9.85, 20.07], [-2.88, 3.66, 20.31], [-0.96, 7.56, 20.97], [-0.96, 1.37, 21.21], [-2.88, 6.29, 22.06], [-2.88, 10.83, 22.33], [-0.96, 9.08, 22.99], [-2.87, 3.4, 24.01], [-0.97, 5.13, 24.56], [-1.01, 0.58, 25.06], [-2.89, 6.99, 25.84], [-2.9, 2.01, 26.04], [-0.95, 9.6, 26.74], [-0.98, 4.25, 26.91], [-2.93, 10.54, 28.09], [-2.86, 5.82, 27.95], [-0.83, 7.65, 28.57], [-10.57, 2.08, 6.84], [-8.65, 0.43, 7.53], [-8.65, 4.95, 7.58], [-10.56, 9.77, 8.66], [-10.56, 3.83, 8.77], [-8.64, 7.6, 9.52], [-8.64, 1.31, 9.8], [-10.56, 6.25, 10.56], [-10.57, 10.8, 10.9], [-8.64, 9.02, 11.57], [-10.56, 3.47, 12.57], [-8.64, 5.22, 13.23], [-8.64, 0.68, 13.5], [-10.56, 6.98, 14.35], [-10.56, 1.95, 14.59], [-8.64, 9.27, 15.25], [-8.64, 4.24, 15.49], [-10.56, 10.54, 16.34], [-10.56, 6.0, 16.61], [-8.64, 7.75, 17.27], [-10.56, 2.14, 18.3], [-8.64, 0.39, 18.95], [-8.64, 4.93, 19.22], [-10.56, 9.85, 20.07], [-10.56, 3.66, 20.31], [-8.64, 7.56, 20.97], [-8.64, 1.37, 21.21], [-10.56, 6.29, 22.06], [-10.56, 10.83, 22.33], [-8.64, 9.08, 22.99], [-10.68, 3.41, 23.93], [-8.54, 5.33, 24.67], [-8.62, 0.76, 24.93], [-10.51, 6.92, 25.67], [-10.5, 2.06, 26.0], [-8.65, 9.41, 26.57], [-8.68, 4.05, 26.78], [-10.48, 10.62, 27.87], [-10.52, 6.05, 27.95], [-8.7, 7.85, 28.55], [-5.75, 0.01, 54.63], [-8.93, 7.59, 54.3], [-3.03, 8.42, 54.63], [-11.37, 10.4, 54.3], [-9.18, 10.86, 54.28], [-5.1, 7.72, 54.12], [-11.12, 8.05, 54.28], [-3.68, 10.52, 54.12], [-6.89, 0.47, 52.69], [-1.9, 8.88, 52.69], [-1.22, 0.5, 52.41], [-7.56, 8.92, 52.42], [-0.13, 7.83, 52.26], [-2.97, 10.66, 52.15], [-5.81, 7.86, 52.15], [-8.66, 10.63, 52.26], [-9.74, 6.91, 52.15], [-4.32, 0.84, 51.6], [-4.47, 9.26, 51.6], [-10.56, 9.71, 52.15], [-5.82, 10.79, 50.1], [-8.75, 7.79, 50.11], [-2.96, 7.98, 50.09], [-0.04, 10.6, 50.11], [-8.47, 10.93, 50.16], [-6.31, 7.6, 50.07], [-0.31, 8.13, 50.16], [-2.48, 10.4, 50.08], [-4.59, 0.61, 48.28], [-9.94, 6.74, 48.28], [-10.36, 9.55, 48.26], [-4.2, 9.03, 48.27], [-2.96, 10.68, 47.99], [-0.06, 7.87, 47.99], [-8.72, 10.67, 48.0], [-5.83, 7.88, 47.99], [-1.5, 0.86, 47.86], [-7.28, 9.27, 47.83], [-7.27, 0.86, 47.53], [-1.52, 9.27, 47.53], [-5.86, 10.87, 45.89], [-8.68, 7.68, 45.9], [-2.9, 8.05, 45.89], [-0.12, 10.51, 45.9], [-9.1, 10.79, 45.89], [-5.44, 7.77, 45.89], [-11.23, 7.94, 45.89], [-3.32, 10.62, 45.89], [-7.27, 0.86, 44.26], [-1.51, 9.28, 44.25], [-1.51, 0.87, 43.92], [-7.27, 9.28, 43.96], [-0.06, 7.87, 43.8], [-2.96, 10.68, 43.8], [-5.83, 7.88, 43.79], [-8.72, 10.67, 43.8], [-9.95, 6.73, 43.51], [-4.6, 0.6, 43.51], [-4.19, 9.02, 43.52], [-10.35, 9.54, 43.52], [-5.81, 10.82, 41.68], [-8.73, 7.74, 41.68], [-2.93, 8.0, 41.68], [-0.09, 10.56, 41.68], [-8.34, 10.95, 41.68], [-6.21, 7.6, 41.68], [-0.43, 8.17, 41.68], [-2.59, 10.39, 41.68], [-4.59, 0.61, 39.85], [-9.94, 6.74, 39.84], [-10.36, 9.55, 39.83], [-4.2, 9.03, 39.84], [-2.96, 10.68, 39.56], [-0.06, 7.87, 39.56], [-8.72, 10.67, 39.56], [-5.83, 7.88, 39.56], [-1.5, 0.86, 39.43], [-7.28, 9.27, 39.4], [-7.27, 0.86, 39.1], [-1.52, 9.27, 39.1], [-5.86, 10.87, 37.46], [-8.68, 7.68, 37.47], [-2.9, 8.05, 37.46], [-0.12, 10.51, 37.47], [-9.1, 10.79, 37.46], [-5.44, 7.77, 37.46], [-11.23, 7.94, 37.46], [-3.32, 10.62, 37.46], [-7.27, 0.86, 35.83], [-1.51, 9.28, 35.82], [-1.59, 0.93, 35.48], [-7.31, 9.25, 35.4], [-0.04, 7.9, 35.35], [-2.96, 10.64, 35.34], [-5.82, 7.87, 35.36], [-8.73, 10.69, 35.37], [-9.92, 6.74, 35.13], [-4.56, 0.67, 35.02], [-4.27, 9.09, 35.03], [-10.37, 9.58, 35.12], [-5.71, 10.72, 33.17], [-8.76, 7.94, 33.18], [-2.85, 7.9, 32.92], [-0.06, 10.62, 32.99], [-8.41, 10.97, 33.22], [-6.25, 7.52, 33.25], [-0.18, 8.04, 33.24], [-2.67, 10.67, 33.22], [-4.46, 0.78, 31.49], [-9.91, 6.69, 31.25], [-10.29, 9.51, 31.32], [-4.41, 9.23, 31.52], [-2.92, 10.73, 31.16], [-0.04, 7.89, 31.17], [-8.63, 10.77, 31.22], [-5.84, 7.86, 31.28], [-1.39, 0.77, 30.99], [-7.39, 9.14, 31.3], [-7.18, 0.77, 30.63], [-1.65, 9.15, 31.2], [-5.75, 5.62, 54.63], [-8.93, 1.98, 54.3], [-3.03, 2.81, 54.63], [-11.37, 4.79, 54.3], [-9.18, 5.25, 54.28], [-5.1, 2.11, 54.12], [-11.12, 2.44, 54.28], [-3.68, 4.91, 54.12], [-6.89, 6.08, 52.69], [-1.9, 3.27, 52.69], [-1.22, 6.11, 52.41], [-7.56, 3.31, 52.42], [-0.13, 2.22, 52.26], [-2.97, 5.05, 52.15], [-5.81, 2.25, 52.15], [-8.66, 5.02, 52.26], [-9.74, 1.3, 52.15], [-4.32, 6.45, 51.6], [-4.47, 3.65, 51.6], [-10.56, 4.1, 52.15], [-5.82, 5.18, 50.1], [-8.75, 2.18, 50.11], [-2.96, 2.37, 50.09], [-0.04, 4.99, 50.11], [-8.47, 5.32, 50.16], [-6.31, 1.99, 50.07], [-0.31, 2.52, 50.16], [-2.48, 4.79, 50.08], [-4.59, 6.22, 48.28], [-9.94, 1.13, 48.28], [-10.36, 3.94, 48.26], [-4.2, 3.42, 48.27], [-2.96, 5.07, 47.99], [-0.06, 2.26, 47.99], [-8.72, 5.06, 48.0], [-5.83, 2.27, 47.99], [-1.5, 6.47, 47.86], [-7.28, 3.66, 47.83], [-7.27, 6.47, 47.53], [-1.52, 3.66, 47.53], [-5.86, 5.26, 45.89], [-8.68, 2.07, 45.9], [-2.9, 2.44, 45.89], [-0.12, 4.9, 45.9], [-9.1, 5.18, 45.89], [-5.44, 2.16, 45.89], [-11.23, 2.33, 45.89], [-3.32, 5.01, 45.89], [-7.27, 6.47, 44.26], [-1.51, 3.67, 44.25], [-1.51, 6.48, 43.92], [-7.27, 3.67, 43.96], [-0.06, 2.26, 43.8], [-2.96, 5.07, 43.8], [-5.83, 2.27, 43.79], [-8.72, 5.06, 43.8], [-9.95, 1.12, 43.51], [-4.6, 6.21, 43.51], [-4.19, 3.41, 43.52], [-10.35, 3.93, 43.52], [-5.81, 5.21, 41.68], [-8.73, 2.13, 41.68], [-2.93, 2.39, 41.68], [-0.09, 4.95, 41.68], [-8.34, 5.34, 41.68], [-6.21, 1.99, 41.68], [-0.43, 2.56, 41.68], [-2.59, 4.78, 41.68], [-4.59, 6.22, 39.85], [-9.94, 1.13, 39.84], [-10.36, 3.94, 39.83], [-4.2, 3.42, 39.84], [-2.96, 5.07, 39.56], [-0.06, 2.26, 39.56], [-8.72, 5.06, 39.56], [-5.83, 2.27, 39.56], [-1.5, 6.47, 39.43], [-7.28, 3.66, 39.4], [-7.27, 6.47, 39.1], [-1.52, 3.66, 39.1], [-5.86, 5.26, 37.46], [-8.68, 2.07, 37.47], [-2.9, 2.44, 37.46], [-0.12, 4.9, 37.47], [-9.1, 5.18, 37.46], [-5.44, 2.16, 37.46], [-11.23, 2.33, 37.46], [-3.32, 5.01, 37.46], [-7.27, 6.47, 35.83], [-1.51, 3.67, 35.82], [-1.47, 6.45, 35.43], [-7.27, 3.69, 35.56], [-0.07, 2.27, 35.38], [-2.94, 5.07, 35.39], [-5.85, 2.28, 35.38], [-8.73, 5.08, 35.39], [-9.95, 1.15, 35.06], [-4.58, 6.21, 35.05], [-4.2, 3.42, 35.11], [-10.35, 3.92, 35.07], [-5.67, 5.14, 33.24], [-8.84, 2.2, 33.22], [-3.04, 2.16, 33.35], [-0.08, 5.13, 33.24], [-8.3, 5.32, 33.26], [-6.24, 2.11, 33.25], [-0.49, 2.51, 33.23], [-2.59, 4.69, 33.27], [-4.33, 6.38, 31.58], [-10.04, 1.1, 31.41], [-10.28, 3.91, 31.44], [-4.41, 3.58, 31.18], [-2.87, 4.89, 31.28], [-0.17, 2.36, 31.25], [-8.65, 5.05, 31.34], [-5.96, 2.25, 31.26], [-1.42, 6.37, 31.37], [-7.39, 3.6, 30.83], [-7.08, 6.32, 30.48], [-1.51, 3.65, 30.49]], "largest_force_eV_per_A": 0.056}, "notes_on_the_results": {"warnings": ["In the slab of PbZrO₃, the elements' potentials have shifted from the bulk's by amounts that differ by 0.34 eV, and their mean places its edges."]}, "run_times": ["structure search with the learned potential PET-MAD and D3 (360 atoms): 1,093 s on 16 vCPUs (Intel Xeon).", "r²SCAN+rVV10 potentials and edges of a bulk crystal in our DFT code, 2 runs (20 to 40 atoms): 6 to 16 s each on 16 vCPUs (AMD EPYC, Intel Xeon).", "HSE06 band edges of a bulk crystal in our DFT code (20 atoms): 18 s on 16 vCPUs (AMD EPYC).", "HSE06 band edges of a bulk crystal in our DFT code (40 atoms): 50 s on 60 vCPUs (AMD EPYC).", "r²SCAN+rVV10 relaxation of a slab in our DFT code, 3 runs (360 atoms): 1,366 to 1,569 s each on 60 vCPUs (AMD EPYC, Intel Xeon).", "r²SCAN+rVV10 single point of a slab in our DFT code, 3 runs (360 atoms): 287 to 514 s each on 60 vCPUs (AMD EPYC, Intel Xeon).", "r²SCAN+rVV10 relaxation of a slab in our DFT code, 4 runs (120 to 240 atoms): 171 to 504 s each on 16 vCPUs (Intel Xeon).", "r²SCAN+rVV10 single point of a slab in our DFT code, 4 runs (120 to 240 atoms): 100 to 314 s each on 16 vCPUs (Intel Xeon)."]}